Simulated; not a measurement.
{"series": "On bare α-Al₂O₃(0001), one Al atom takes 3 Cl and then one N₂H₄ after another", "what_changes": "their number", "about": "These values are gathered from the members' own records, and the series may have further members that aren't given here. A pair of members is compared in the methods that have both. The methods disagree on it if two put it in opposite orders, each by more than any stated margin, and it's otherwise too close to tell if one is within that margin. Signs are counted likewise. A percentage is null where the mean size is within the margin. Agreement between methods doesn't show that they're right.", "quantities": [{"quantity": "the energy to take up the last ligand, in eV", "methods_and_checks": ["A model of a step in thermal atomic layer etching. Materials and reagents are varied systematically, so this pair needn't be a known or workable etch. Each value is the energy of its equation's right side less the left, so a large positive one is a very unfavourable step. What isn't in square brackets is a gas. Each gas is the one written molecule, though some would condense or form dimers, as those of Al and Ga do strongly. Plane-wave PAW DFT, with no zero-point terms. Learned potentials proposed the structures, r²SCAN+rVV10 converged them, and any other method is a single point on those. RPBE has no dispersion term, so can put a state that dispersion binds, as it does a large adsorbed molecule, far too high. This sort of step hasn't been checked against measurements on surfaces. With two or more ligands on the atom, one search alone can miss a far lower form. "], "members": [{"member": "1", "note": "[Al with 3 Cl, 3 H] + N₂H₄ → [Al with 3 Cl and 1 N₂H₄, 3 H]. With 3 Cl, the Al atom has moved 5.6 Å from its site. With 3 Cl and 1 N₂H₄, the Al atom has moved 4.6 Å from its site, and is already partly removed. In r²SCAN+rVV10 the last N₂H₄'s uptake costs energy. Only forms that hold it on this Al atom were counted, so that state may be a forced one, whose energy includes the cost of opening the site, or a lower form was missed. The bonds that tie the atom to the surface fall from 3 to 1. By a learned potential, the surface with 3 Cl and 1 N₂H₄ on its Al atom and 3 H on its O atoms is metastable by about 2.0 eV.", "r²SCAN+rVV10": 0.39, "HSE06-D3(BJ)": 0.47, "rev-vdW-DF2": 0.44, "RPBE": 1.16, "ωB97M-V": 0.45}, {"member": "2", "note": "[Al with 3 Cl and 1 N₂H₄, 3 H] + N₂H₄ → [Al with 3 Cl and 2 N₂H₄, 3 H]. With 3 Cl and 1 N₂H₄, the Al atom has moved 4.6 Å from its site, and is already partly removed. In r²SCAN+rVV10 the first N₂H₄'s uptake costs 0.39 eV. So the state with one may be a forced one, or have a lower form, which makes the second's uptake look stronger. With 3 Cl and 2 N₂H₄, the Al atom has moved 6.4 Å from its site, and is already partly removed. By a learned potential, the surface with 3 Cl and 2 N₂H₄ on its Al atom and 3 H on its O atoms is metastable by about 2.1 eV.", "r²SCAN+rVV10": -1.76, "HSE06-D3(BJ)": -1.66, "rev-vdW-DF2": -1.6, "RPBE": -1.03, "ωB97M-V": -1.64}], "agreement": {"margin": 0.03, "all methods but RPBE": {"on_each_member's_sign": {"agree": 2, "disagree": 0}, "on_each_pair's_order": {"agree": 1, "disagree": 0}}, "all methods": {"on_each_member's_sign": {"agree": 2, "disagree": 0}, "on_each_pair's_order": {"agree": 1, "disagree": 0}}, "HSE06-D3(BJ) against r²SCAN+rVV10": {"on_each_member's_sign": {"agree": 2, "disagree": 0}, "on_each_pair's_order": {"agree": 1, "disagree": 0}, "mean_difference": 0.09, "mean_absolute_difference_as_percent_of_the_mean_size": 8.4, "mean_absolute_difference_in_changes_between_members_as_percent_of_their_mean_size": 0.9}, "rev-vdW-DF2 against r²SCAN+rVV10": {"on_each_member's_sign": {"agree": 2, "disagree": 0}, "on_each_pair's_order": {"agree": 1, "disagree": 0}, "mean_difference": 0.105, "mean_absolute_difference_as_percent_of_the_mean_size": 9.8, "mean_absolute_difference_in_changes_between_members_as_percent_of_their_mean_size": 5.1}, "ωB97M-V against r²SCAN+rVV10": {"on_each_member's_sign": {"agree": 2, "disagree": 0}, "on_each_pair's_order": {"agree": 1, "disagree": 0}, "mean_difference": 0.09, "mean_absolute_difference_as_percent_of_the_mean_size": 8.4, "mean_absolute_difference_in_changes_between_members_as_percent_of_their_mean_size": 2.8}, "RPBE against r²SCAN+rVV10": {"on_each_member's_sign": {"agree": 2, "disagree": 0}, "on_each_pair's_order": {"agree": 1, "disagree": 0}, "mean_difference": 0.75, "mean_absolute_difference_as_percent_of_the_mean_size": 69.8, "mean_absolute_difference_in_changes_between_members_as_percent_of_their_mean_size": 1.9}}}, {"quantity": "the energy for the atom to leave with its ligands, in eV", "methods_and_checks": ["A model of a step in thermal atomic layer etching. Materials and reagents are varied systematically, so this pair needn't be a known or workable etch. Each value is the energy of its equation's right side less the left, so a large positive one is a very unfavourable step. What isn't in square brackets is a gas. Each gas is the one written molecule, though some would condense or form dimers, as those of Al and Ga do strongly. Plane-wave PAW DFT, with no zero-point terms. Learned potentials proposed the structures, r²SCAN+rVV10 converged them, and any other method is a single point on those. RPBE has no dispersion term, so can put a state that dispersion binds, as it does a large adsorbed molecule, far too high. This sort of step hasn't been checked against measurements on surfaces. With two or more ligands on the atom, one search alone can miss a far lower form. "], "members": [{"member": "1", "note": "[Al with 3 Cl and 1 N₂H₄, 3 H] → [vacancy, 3 H] + AlCl₃(N₂H₄). With 3 Cl and 1 N₂H₄, the Al atom has moved 4.6 Å from its site, and is already partly removed. In r²SCAN+rVV10 the last N₂H₄'s uptake costs energy. Only forms that hold it on this Al atom were counted, so that state may be a forced one, whose energy includes the cost of opening the site, or a lower form was missed. The bonds that tie the atom to the surface fall from 3 to 1. By a learned potential, the surface with 3 Cl and 1 N₂H₄ on its Al atom and 3 H on its O atoms is metastable by about 2.0 eV.", "r²SCAN+rVV10": 3.45, "HSE06-D3(BJ)": 3.62, "rev-vdW-DF2": 3.16, "RPBE": 1.58, "ωB97M-V": 3.43}, {"member": "2", "note": "[Al with 3 Cl and 2 N₂H₄, 3 H] → [vacancy, 3 H] + AlCl₃(N₂H₄)₂. With 3 Cl and 2 N₂H₄, the Al atom has moved 6.4 Å from its site, and is already partly removed. By a learned potential, the surface with 3 Cl and 2 N₂H₄ on its Al atom and 3 H on its O atoms is metastable by about 2.1 eV.", "r²SCAN+rVV10": 4.03, "HSE06-D3(BJ)": 4.19, "rev-vdW-DF2": 3.71, "RPBE": 1.95, "ωB97M-V": 3.96}], "agreement": {"margin": 0.03, "all methods but RPBE": {"on_each_member's_sign": {"agree": 2, "disagree": 0}, "on_each_pair's_order": {"agree": 1, "disagree": 0}}, "all methods": {"on_each_member's_sign": {"agree": 2, "disagree": 0}, "on_each_pair's_order": {"agree": 1, "disagree": 0}}, "HSE06-D3(BJ) against r²SCAN+rVV10": {"on_each_member's_sign": {"agree": 2, "disagree": 0}, "on_each_pair's_order": {"agree": 1, "disagree": 0}, "mean_difference": 0.165, "mean_absolute_difference_as_percent_of_the_mean_size": 4.4, "mean_absolute_difference_in_changes_between_members_as_percent_of_their_mean_size": 1.7}, "rev-vdW-DF2 against r²SCAN+rVV10": {"on_each_member's_sign": {"agree": 2, "disagree": 0}, "on_each_pair's_order": {"agree": 1, "disagree": 0}, "mean_difference": -0.305, "mean_absolute_difference_as_percent_of_the_mean_size": 8.2, "mean_absolute_difference_in_changes_between_members_as_percent_of_their_mean_size": 5.2}, "ωB97M-V against r²SCAN+rVV10": {"on_each_member's_sign": {"agree": 2, "disagree": 0}, "on_each_pair's_order": {"agree": 1, "disagree": 0}, "mean_difference": -0.045, "mean_absolute_difference_as_percent_of_the_mean_size": 1.2, "mean_absolute_difference_in_changes_between_members_as_percent_of_their_mean_size": 8.6}, "RPBE against r²SCAN+rVV10": {"on_each_member's_sign": {"agree": 2, "disagree": 0}, "on_each_pair's_order": {"agree": 1, "disagree": 0}, "mean_difference": -1.98, "mean_absolute_difference_as_percent_of_the_mean_size": 52.8, "mean_absolute_difference_in_changes_between_members_as_percent_of_their_mean_size": 36.2}}}, {"quantity": "the energy of the whole removal from this site, in eV", "methods_and_checks": ["A model of a step in thermal atomic layer etching. Materials and reagents are varied systematically, so this pair needn't be a known or workable etch. Each value is the energy of its equation's right side less the left, so a large positive one is a very unfavourable step. What isn't in square brackets is a gas. Each gas is the one written molecule, though some would condense or form dimers, as those of Al and Ga do strongly. Plane-wave PAW DFT, with no zero-point terms. Learned potentials proposed the structures, r²SCAN+rVV10 converged them, and any other method is a single point on those. RPBE has no dispersion term, so can put a state that dispersion binds, as it does a large adsorbed molecule, far too high. This sort of step hasn't been checked against measurements on surfaces. With two or more ligands on the atom, one search alone can miss a far lower form. "], "members": [{"member": "1", "note": "[surface] + 3 HCl + N₂H₄ → [vacancy, 3 H] + AlCl₃(N₂H₄).", "r²SCAN+rVV10": -3.2, "HSE06-D3(BJ)": -2.95, "rev-vdW-DF2": -2.85, "RPBE": -2.59, "ωB97M-V": -2.98}, {"member": "2", "note": "[surface] + 3 HCl + 2 N₂H₄ → [vacancy, 3 H] + AlCl₃(N₂H₄)₂.", "r²SCAN+rVV10": -4.38, "HSE06-D3(BJ)": -4.04, "rev-vdW-DF2": -3.9, "RPBE": -3.25, "ωB97M-V": -4.09}], "agreement": {"margin": 0.03, "all methods but RPBE": {"on_each_member's_sign": {"agree": 2, "disagree": 0}, "on_each_pair's_order": {"agree": 1, "disagree": 0}}, "all methods": {"on_each_member's_sign": {"agree": 2, "disagree": 0}, "on_each_pair's_order": {"agree": 1, "disagree": 0}}, "HSE06-D3(BJ) against r²SCAN+rVV10": {"on_each_member's_sign": {"agree": 2, "disagree": 0}, "on_each_pair's_order": {"agree": 1, "disagree": 0}, "mean_difference": 0.295, "mean_absolute_difference_as_percent_of_the_mean_size": 7.8, "mean_absolute_difference_in_changes_between_members_as_percent_of_their_mean_size": 7.6}, "rev-vdW-DF2 against r²SCAN+rVV10": {"on_each_member's_sign": {"agree": 2, "disagree": 0}, "on_each_pair's_order": {"agree": 1, "disagree": 0}, "mean_difference": 0.415, "mean_absolute_difference_as_percent_of_the_mean_size": 10.9, "mean_absolute_difference_in_changes_between_members_as_percent_of_their_mean_size": 11.0}, "ωB97M-V against r²SCAN+rVV10": {"on_each_member's_sign": {"agree": 2, "disagree": 0}, "on_each_pair's_order": {"agree": 1, "disagree": 0}, "mean_difference": 0.255, "mean_absolute_difference_as_percent_of_the_mean_size": 6.7, "mean_absolute_difference_in_changes_between_members_as_percent_of_their_mean_size": 5.9}, "RPBE against r²SCAN+rVV10": {"on_each_member's_sign": {"agree": 2, "disagree": 0}, "on_each_pair's_order": {"agree": 1, "disagree": 0}, "mean_difference": 0.87, "mean_absolute_difference_as_percent_of_the_mean_size": 23.0, "mean_absolute_difference_in_changes_between_members_as_percent_of_their_mean_size": 44.1}}}, {"quantity": "the energy of the whole removal from the bulk crystal, in eV", "methods_and_checks": ["A model of a step in thermal atomic layer etching. Materials and reagents are varied systematically, so this pair needn't be a known or workable etch. Each value is the energy of its equation's right side less the left, so a large positive one is a very unfavourable step. What isn't in square brackets is a gas. Each gas is the one written molecule, though some would condense or form dimers, as those of Al and Ga do strongly. Plane-wave PAW DFT, with no zero-point terms. Learned potentials proposed the structures, r²SCAN+rVV10 converged them, and any other method is a single point on those. RPBE has no dispersion term, so can put a state that dispersion binds, as it does a large adsorbed molecule, far too high. This sort of step hasn't been checked against measurements on surfaces. With two or more ligands on the atom, one search alone can miss a far lower form. "], "members": [{"member": "1", "note": "[Al's share of the crystal] + 3 HCl + N₂H₄ → AlCl₃(N₂H₄) + 1.5 H₂O.", "r²SCAN+rVV10": -0.27, "HSE06-D3(BJ)": -0.19, "rev-vdW-DF2": -0.29, "RPBE": -0.88, "ωB97M-V": -0.14}, {"member": "2", "note": "[Al's share of the crystal] + 3 HCl + 2 N₂H₄ → AlCl₃(N₂H₄)₂ + 1.5 H₂O.", "r²SCAN+rVV10": -1.45, "HSE06-D3(BJ)": -1.28, "rev-vdW-DF2": -1.34, "RPBE": -1.54, "ωB97M-V": -1.25}], "agreement": {"margin": 0.03, "all methods but RPBE": {"on_each_member's_sign": {"agree": 2, "disagree": 0}, "on_each_pair's_order": {"agree": 1, "disagree": 0}}, "all methods": {"on_each_member's_sign": {"agree": 2, "disagree": 0}, "on_each_pair's_order": {"agree": 1, "disagree": 0}}, "HSE06-D3(BJ) against r²SCAN+rVV10": {"on_each_member's_sign": {"agree": 2, "disagree": 0}, "on_each_pair's_order": {"agree": 1, "disagree": 0}, "mean_difference": 0.125, "mean_absolute_difference_as_percent_of_the_mean_size": 14.5, "mean_absolute_difference_in_changes_between_members_as_percent_of_their_mean_size": 7.6}, "rev-vdW-DF2 against r²SCAN+rVV10": {"on_each_member's_sign": {"agree": 2, "disagree": 0}, "on_each_pair's_order": {"agree": 1, "disagree": 0}, "mean_difference": 0.045, "mean_absolute_difference_as_percent_of_the_mean_size": 7.6, "mean_absolute_difference_in_changes_between_members_as_percent_of_their_mean_size": 11.0}, "ωB97M-V against r²SCAN+rVV10": {"on_each_member's_sign": {"agree": 2, "disagree": 0}, "on_each_pair's_order": {"agree": 1, "disagree": 0}, "mean_difference": 0.165, "mean_absolute_difference_as_percent_of_the_mean_size": 19.2, "mean_absolute_difference_in_changes_between_members_as_percent_of_their_mean_size": 5.9}, "RPBE against r²SCAN+rVV10": {"on_each_member's_sign": {"agree": 2, "disagree": 0}, "on_each_pair's_order": {"agree": 1, "disagree": 0}, "mean_difference": -0.35, "mean_absolute_difference_as_percent_of_the_mean_size": 40.7, "mean_absolute_difference_in_changes_between_members_as_percent_of_their_mean_size": 44.1}}}]}